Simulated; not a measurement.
{"reaction": "Ru(C2H5)Cp(CO) + cyclo[NHSiH2NHSiH2] → RuH(cyclo[NSiH2NHSiH2])(C2H5)Cp(CO)", "site": "cyclo[NHSiH2NHSiH2] stands for a silazane ring of two Si. The surface is silicon nitride.", "fragment": "Ru(C2H5)Cp(CO) is a fragment of the precursor Ru(C2H5)Cp(CO)2, and the cost of making it is left out.", "what": "Oxidative addition. It breaks H–N, and makes Ru–H and Ru–N.", "abbreviations": {"Cp": "cyclopentadienyl, C5H5"}, "about": "In area-selective deposition, unwanted growth often starts at a few sites or flaws of the surface that should stay bare. This is one first reaction at such a site, of a precursor, a fragment of one, an inhibitor, a co-reactant or a by-product. The second reactant is a small molecule that stands for one site of a surface, and its other groups only cap the bonds that would go on into the solid. It's free in the gas, so it lacks the solid's stiffness, crowding and neighbouring sites, and a cap that bends round and binds can set a value or a trend. Each molecule is taken as a monomer, though some dimerise, as many of Al's do. The entropies and rates are those of two free molecules, so they don't give a chance of sticking to a surface. The reaction was listed by rule, so the same pair may react faster in another way, and its molecules may never have been made. A complex may be held by a cap, and needn't be the lowest. Formulas show which atoms were joined at the start, and no multiple bonds.", "method": {"program": "PySCF 2.15.1, in Gaussian basis sets with density fitting. Elements beyond Kr have scalar-relativistic core potentials, and lighter ones no relativity.", "search": "The learned potential OrbMol-v2 searched each molecule's shapes, conformers and spins. It sought the path from random guesses with the bonds half made, and by drawing the free molecules together, and followed each saddle down on both sides. Isomers of one complex are taken to interconvert freely.", "structures": "The lowest few forms of each molecule and the lowest path's saddles were relaxed in ωB97X-D3(BJ), in def2-TZVP with def2-SVP on C and H. So were that path's intermediates, and the reactants' complex and the deepest one where the potential binds them by over 34 kJ/mol, in one whole spin. That functional also gave the harmonic vibrations (by finite differences), the dipoles, the Mayer bond orders and the Hirshfeld charges, whose free atoms are spherical, spin-restricted Hartree–Fock ones.", "energies": "Single points on those structures in def2-TZVPD, with no counterpoise correction. ωB97M-V is the main method, and each molecule has the spin that is lowest in it. Open shells are unrestricted, and so is a singlet saddle, pair's complex or molecule with a partly filled d shell, where ωB97X-D3(BJ) finds that lower. Those states were tested for stability only in that functional, from which the others start. The d⁰ molecules of Cr, Ru and Os were tested too, unless a doubt says otherwise, but are taken as open shells only where all four functionals prefer that by 8 kJ/mol or more, since exact exchange favours it. Other singlet molecules are restricted and untested. r²SCAN has no exact exchange, and usually puts barriers too low. Spin–orbit coupling is left out, but for the levels of free O, OH and halogen atoms, which are from separate first-order PBE0 runs in our DFT code.", "thermal_terms": "Ideal gases at 1 bar, of rigid rotors with unscaled harmonic vibrations, each in one conformer. The entropy of modes under about 100 cm⁻¹ is damped by Grimme's formula. All the methods share these terms.", "rates": "Transition-state theory from the free reactants over each saddle, with Eckart's tunnelling. That is in series with their meeting, as hard spheres 5 Å across, and with the products' parting, by detailed balance with such a meeting (or for a single product, with its falling apart at kT/h). They're forward rates, in the limit of high pressure, with any complex in a steady state. An error of 10 kJ/mol changes one eightfold at 300 °C. The shared entropies' error can be tenfold too, and isn't in the spread."}, "known_errors": ["Against measurements on small molecules, ωB97M-V missed three of our five marks. Its reaction enthalpies are off by 7 kJ/mol on average (8%) in 27 cases with no transition metal, which passed, and by 20 (24%) in 14 with one, which missed. Its 16 rates of abstraction are off threefold on average, which passed. Its 12 other rates are off twentyfold, and their changes between like cases by 106%, which missed. The worst are its only two of transition metals: Ti(NMe2)4 with NH3 is ten million times too slow, for no known reason, and Fe(CO)4 with H2, which changes spin, 20,000 times too fast. Its 20 activation energies are off by 7 kJ/mol (42%), which missed. In that order CCSD(T), which lacks that Ti case, is off by 6%, 16%, elevenfold, eightfold and 21%. Four more cases have no calculated rate. Nearly all the rates are of silanes and germanes, and none is of Mo, W, Ru, Rh or Ir, nor of an exchange between centres, a silylation, an addition to an oxo or a transfer of O.", "In 47 random cases with a rate, most of them small, a separate search from other random starts gave one over ten times higher in 1 (2%), by 300,000 times, and over ten times lower in 2.", "DFT refines only the potential's lowest saddle for a stage, unless that fails. ", "No site's model was checked against a measurement on a surface. So a small difference between two sites may be chance."], "molecules": {"Ru(C2H5)Cp(CO)": {"spin": "singlet", "charges_e": ["Ru +0.29"], "dipole_D": 2.5, "symmetry_number": 1}, "cyclo[NHSiH2NHSiH2]": {"spin": "singlet", "reacting_bonds": ["H–N 1.00 Å, order 0.96"], "dipole_D": 0.0, "symmetry_number": 4}, "RuH(cyclo[NSiH2NHSiH2])(C2H5)Cp(CO)": {"spin": "singlet", "reacting_bonds": ["Ru–H 1.56 Å, order 0.75", "Ru–N 2.05 Å, order 0.64"], "charges_e": ["Ru +0.44"], "dipole_D": 3.69, "symmetry_number": 1}}, "the_parted_bond_in_the_product": "H–N 3.30 Å, order 0.00", "reaction_enthalpy_at_298_K_kJ_mol": {"ωB97M-V": 51.0, "PW6B95-D3(BJ)": 55.5, "PBE0-D3(BJ)": 48.6, "r²SCAN-D4": 34.0, "range": "21.5 kJ/mol, 45% of their mean size", "signs": "agree"}, "of_which_zero_point_kJ_mol": 3.6, "reaction_entropy_at_298_K_J_mol_K": -181.6, "ωB97M-V_reaction_free_energy_at_1_bar_kJ_mol": {"100 °C": 119.6, "200 °C": 138.7, "300 °C": 157.9, "400 °C": 176.9}, "paths": [{"whole_spin": "singlet", "tries": 276, "path": "The lowest found. A lower one may exist.", "stages": [{"saddle_between": "the reactants' complex and the product, by descents on the potential, whose saddle is like this one", "imaginary_mode_cm-1": "890i", "enthalpy_over_the_free_reactants_at_298_K_kJ_mol": {"ωB97M-V": 77.3, "PW6B95-D3(BJ)": 78.7, "PBE0-D3(BJ)": 67.8, "r²SCAN-D4": 54.4, "range": "24.3 kJ/mol, 35% of their mean size", "signs": "agree"}, "of_which_zero_point_kJ_mol": -2.3, "entropy_at_298_K_J_mol_K": -175.8, "parting": ["H–N 1.58 Å, order 0.17"], "forming": ["Ru–H 1.58 Å, order 0.68", "Ru–N 2.10 Å, order 0.45"], "charge_on_the_first_reactants_atoms_e": 0.27, "structure_Å": "Ru 0.00 0.00 0.00; C -0.05 1.07 -1.85; H 0.40 2.06 -1.72; H -1.12 1.24 -2.10; C 0.66 0.36 -3.00; H 0.68 0.99 -3.90; H 1.70 0.13 -2.74; H 0.18 -0.59 -3.28; C -1.29 -1.31 1.21; H -1.63 -1.03 2.21; C -1.96 -1.02 -0.03; H -2.91 -0.50 -0.14; C -1.20 -1.62 -1.08; H -1.44 -1.57 -2.14; C -0.05 -2.23 -0.51; H 0.74 -2.74 -1.06; C -0.11 -2.05 0.91; H 0.62 -2.42 1.63; C -0.44 1.66 0.68; O -0.75 2.68 1.11; N 4.46 0.50 -0.39; H 5.39 0.57 -0.78; Si 3.14 1.63 -0.41; H 3.05 2.44 -1.65; H 3.08 2.60 0.73; N 2.06 0.29 -0.25; H 1.16 0.20 1.04; Si 3.35 -0.83 -0.31; H 3.39 -1.75 -1.49; H 3.46 -1.72 0.89"}], "lowest_complexes_found": [{"what": "the reactants' complex", "enthalpy_over_the_free_reactants_at_298_K_kJ_mol": {"ωB97M-V": -106.1, "PW6B95-D3(BJ)": -98.9, "PBE0-D3(BJ)": -109.9, "r²SCAN-D4": -108.6, "range": "11.0 kJ/mol, 10% of their mean size", "signs": "agree"}, "entropy_at_298_K_J_mol_K": -178.5, "parting": ["H–N 1.00 Å, order 0.94"], "forming": ["Ru–H 3.81 Å, order 0.00", "Ru–N 3.50 Å, order 0.00"], "other_bonds_between_the_two": ["Ru–Si 2.36 Å, order 0.72", "Ru–H 1.60 Å, order 0.62"], "charge_on_the_first_reactants_atoms_e": 0.17}]}], "rates": {"°C": [100, 200, 300, 400], "log10_rate_constant_cm3_per_molecule_and_s": {"ωB97M-V": [-26.3, -24.0, -22.5, -21.4], "PW6B95-D3(BJ)": [-26.5, -24.2, -22.6, -21.5], "PBE0-D3(BJ)": [-25.0, -23.0, -21.6, -20.7], "r²SCAN-D4": [-23.1, -21.5, -20.4, -19.6], "range": [3.4, 2.7, 2.2, 1.9]}, "ωB97M-V_log10_chance_per_collision": [-16.7, -14.5, -13.0, -12.0], "ωB97M-V_limited_at_300_°C_by": "a saddle", "ωB97M-V_tunnelling_factor_at_the_highest_saddle": [1.7, 1.4, 1.3, 1.2]}, "doubts": ["Some of these results are doubtful; see the notes after them."], "notes_on_the_results": {"doubts": ["cyclo[NHSiH2NHSiH2] has an imaginary mode, of 164i cm⁻¹, which is counted as real. A lower structure may lie near.", "In ωB97X-D3(BJ) RuH(cyclo[NSiH2NHSiH2])(C2H5)Cp(CO) has a singlet form at least 86 kJ/mol lower, in which a new C–H bond has formed and a ligand has left the Ru, so it may not last.", "The product's values are for its lowest isomer, whose new ligands are 131° apart. The path may end in a higher isomer that has them side by side, and no way between the two was sought."]}, "run_times": ["search over shapes, conformers and spins, with the learned potential OrbMol-v2, 2 runs (10 to 20 atoms): 28 to 138 s each on 4 vCPUs (AMD EPYC).", "ωB97X-D3(BJ) relaxations and vibrations, and single points in four functionals, in PySCF, 2 runs (10 to 20 atoms): 187 to 1,433 s each on 8 vCPUs (AMD EPYC).", "search over shapes, conformers and spins, with the learned potential OrbMol-v2 (30 atoms): 199 s on 16 vCPUs (Intel Xeon).", "ωB97X-D3(BJ) relaxations and vibrations, and single points in four functionals, in PySCF (30 atoms): 8,797 s on 16 vCPUs (AMD EPYC).", "search for a reaction's path, with the learned potential OrbMol-v2, 3 runs (30 atoms): 1,027 to 1,861 s each on 16 vCPUs (AMD EPYC, Intel Xeon).", "ωB97X-D3(BJ) saddle search and vibrations, and single points in four functionals, in PySCF (30 atoms): 5,428 s on 16 vCPUs (AMD EPYC).", "ωB97X-D3(BJ) relaxation of a complex, its vibrations, and single points in four functionals, in PySCF (30 atoms): 5,969 s on 16 vCPUs (AMD EPYC)."]}